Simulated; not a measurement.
{"property": "nucleation of a metal on a surface: a small cluster, flat against heaped", "metal": "Cu", "atoms": 5, "substrate": "TiN(111), with a full layer of O in the places of the next N", "series": ["Cu clusters on TiN(111), with a full layer of O in the places of the next N, by the number of atoms", "Clusters of 5 atoms on TiN(111), with a full layer of O in the places of the next N, by the metal", "Clusters of 5 Cu atoms, by the substrate"], "slab": "The slab was cut from the bulk crystal, with 7 atomic layers, of which 4 are Ti. The lowest 3 are held at the bulk's places. A held layer of O covers its back. Its cell has 108 atoms. The full, ordered layer is an idealised ending.", "method": "Plane-wave PAW DFT, with a dipole correction, a 3×3 k-mesh and 0.15 eV of Gaussian smearing, from which the energies are extrapolated to none. r²SCAN+rVV10 (cutoff 570 eV) chose the structures. RPBE (510 eV) and PBEsol (510 eV) relaxed those again wherever they give a value, with no wider search. All are on r²SCAN+rVV10's lattice. In the DFT code each final energy had a search for lower electronic states with collinear spins, which doesn't try every magnetic order. There is no spin–orbit, zero-point or thermal term, and no vibrations were calculated. The free atom is in each method's lowest state, which needn't be the real atom's.", "search": "The learned potentials PET-MAD-S v1.6.0 and PET-OMat-S v1.0.0 (with D3) and a third one relaxed 470 random, grown and altered starts, and any that split or came within 4.3 Å of its periodic image was dropped. r²SCAN+rVV10 at 450 eV on a 2×2 k-mesh shifted off Γ began to relax 16 of their low structures, and went on with 7, of which 4 had the full settings. A potential also chose some of the relaxations' steps, but every structure here ends on DFT's own forces (at most 0.06 eV/Å, or 0.08 in the other relaxed methods).", "definitions": "A cluster is heaped if an atom sits on top of others, or stands over 1.2 Å above one and clearly further from the slab, so an upright one counts. Any other is called flat, and can be tilted, puckered or even three-dimensional. Either may be a saddle. One under which a bond of the slab has parted counts apart, as reacted. Reactions, alloying and defects weren't searched for. But for their difference, the energies are of the lower of flat and heaped, and a positive binding is a gain.", "known_errors": "This method missed our own marks against measurements. In r²SCAN+rVV10, dimers' binding on metals had a median error of 47% (0.09 eV; always guessing the measured median gives 34%), too strong in 6 of 14, with the right sign in 10 of 11 changes over 0.1 eV. Lone atoms' binding, nearly all on metals, had a median error of 26% (0.53 eV; always guessing the measured median gives 15%), too strong in 21 of 26, with the right sign in 48 of 62 changes over 0.1 eV. Whether the flat cluster of six is the lower gave the observed wetting in 50 of 59 pairs, and wrongly said 'wets' in 9 and 'does not wet' in 0, while guessing that metals alone are wetted gets 50. No nitride, silica or passivated face was among these. A search of twice the effort from another seed, on 25 random pairs of this sort, ended over 0.1 eV lower for 8 of 129 structures and as much higher for 1 (by at most 1.2 eV, or 11% of that one's binding against free atoms). It found 6 forms that the first hadn't, and missed 3. With a denser mesh (and a metal one layer thicker) or a wider sheet, the binding per atom of 12 clusters of four against free atoms moved by at most 0.09 eV (2%). Heaped less flat moved by at most 0.11 eV (10% of its mean size), but for one case whose new search missed the lowest heap, by 2.0 eV.", "note": "Its flat form's atoms differ in height by 1.0 Å, so that form isn't a level layer.", "energies_eV": {"heaped less flat, for the whole cluster (positive if flat is lower)": {"r²SCAN+rVV10": -0.31, "RPBE": -0.34, "PBEsol": -0.33}, "binding per atom, against lone adatoms": {"r²SCAN+rVV10": 0.65, "RPBE": 0.76, "PBEsol": 0.59}, "binding of the last atom, against a lone adatom": {"r²SCAN+rVV10": 0.74, "RPBE": 0.68, "PBEsol": 0.64}, "energy per atom over the bulk metal": {"r²SCAN+rVV10": 1.49, "RPBE": 1.2, "PBEsol": 1.48}, "binding per atom, against free atoms": {"r²SCAN+rVV10": 2.65, "RPBE": 1.84, "PBEsol": 2.6}, "binding against two clusters, of 3 and 2 atoms": {"r²SCAN+rVV10": 1.74, "RPBE": 1.01, "PBEsol": 1.81}}, "agreement_on_the_sign": {"heaped less flat, for the whole cluster (positive if flat is lower)": "all 3 methods agree", "binding per atom, against lone adatoms": "all 3 methods agree"}, "structures_in_r²SCAN+rVV10": {"surface_cell_ang": [[10.35, 0.0], [-5.17, 8.96]], "flat": {"shape": "three-dimensional", "raised_atoms": 0, "distances_between_neighbours_ang": [2.29, 2.29, 2.35, 2.35, 2.41, 2.41, 2.43], "each_atom's_nearest_in_the_slab_ang": ["O 2.86", "O 1.91", "O 1.94", "O 1.91", "O 1.94"], "heights_over_the_clean_slab's_highest_atom_but_H_ang": [2.84, 1.87, 1.86, 1.87, 1.86], "largest_move_of_a_slab_atom_but_H_ang": 0.11, "bader_charge_e": 1.32, "atoms'_Hirshfeld_moments_muB": [0.1, 0.0, 0.1, 0.0, 0.1], "moment_of_the_cell_muB": 0.4, "work_function_eV": 4.68, "binding_within_the_cluster_lifted_off_and_frozen_eV": 9.05, "binding_of_that_frozen_cluster_to_the_slab_eV": 3.88, "distance_to_its_periodic_image_ang": 6.4, "atoms_from_its_middle_ang": ["Cu 0.29 -0.50 0.77", "Cu 0.46 1.63 -0.19", "Cu 2.34 0.32 -0.20", "Cu -1.65 0.41 -0.19", "Cu -1.44 -1.87 -0.20"], "nearest_slab_atoms_ang": ["O -2.17 0.77 -1.99", "O 0.41 2.27 -1.99", "O 3.05 0.71 -1.96", "O -2.14 -2.29 -1.96", "O 0.45 -0.79 -2.07", "Ti 1.29 0.73 -3.06", "Ti -1.27 -0.75 -3.06", "O 0.44 -3.74 -2.04", "O 3.02 -2.25 -2.04", "Ti -1.29 -3.76 -3.02", "Ti 3.91 -0.77 -3.01"]}, "heaped": {"shape": "three-dimensional", "raised_atoms": 1, "distances_between_neighbours_ang": [2.32, 2.32, 2.33, 2.35, 2.38, 2.38, 2.45, 2.45], "each_atom's_nearest_in_the_slab_ang": ["O 4.09", "O 1.91", "O 1.89", "O 1.90", "O 1.90"], "heights_over_the_clean_slab's_highest_atom_but_H_ang": [3.79, 1.93, 1.93, 1.94, 1.94], "largest_move_of_a_slab_atom_but_H_ang": 0.1, "bader_charge_e": 1.37, "atoms'_Hirshfeld_moments_muB": [0.1, 0.2, 0.1, 0.1, 0.1], "moment_of_the_cell_muB": 0.7, "work_function_eV": 3.89, "binding_within_the_cluster_lifted_off_and_frozen_eV": 8.88, "binding_of_that_frozen_cluster_to_the_slab_eV": 4.36, "distance_to_its_periodic_image_ang": 6.1, "atoms_from_its_middle_ang": ["Cu 0.58 0.00 1.48", "Cu -2.24 0.00 -0.38", "Cu 1.98 0.00 -0.38", "Cu -0.17 -1.18 -0.36", "Cu -0.17 1.18 -0.36"], "nearest_slab_atoms_ang": ["O 2.45 0.00 -2.21", "O -0.17 1.53 -2.23", "O -0.17 -1.53 -2.23", "O -2.77 0.00 -2.21", "Ti 0.69 0.00 -3.32", "Ti -1.90 1.51 -3.30", "Ti -1.90 -1.51 -3.30"]}}, "lone_adatom": {"binding_against_the_free_atom_eV": {"r²SCAN+rVV10": 2.0, "RPBE": 1.08, "PBEsol": 2.01}, "in_r²SCAN+rVV10": {"each_atom's_nearest_in_the_slab_ang": ["O 2.02, O 2.02, O 2.02"], "heights_over_the_clean_slab's_highest_atom_but_H_ang": [1.14], "largest_move_of_a_slab_atom_but_H_ang": 0.09, "bader_charge_e": 0.8, "atoms'_Hirshfeld_moments_muB": [0.0], "moment_of_the_cell_muB": 0.0, "work_function_eV": 4.78}}, "free_atom's_unpaired_electrons": {"r²SCAN+rVV10": 1.0, "RPBE": 1.0, "PBEsol": 1.0}, "bulk_metal_cohesive_energy_eV": {"r²SCAN+rVV10": 4.14, "RPBE": 3.04, "PBEsol": 4.08}, "clean_slab_in_r²SCAN+rVV10": {"work_function_eV": 5.64}, "other_runs": "Those of the lone adatom, the clean slab and the other references are in this pair's record of two atoms, and each smaller cluster's in its own.", "run_times": ["relaxations with a learned potential, and not DFT, 5 runs (113 atoms): 2 to 31 s each on one shared H100.", "search for a cluster's structures on the learned potential PET-MAD-S v1.6.0 (113 atoms): 348 s on 8 vCPUs (Intel Xeon).", "search for a cluster's structures on the learned potential PET-OMat-S v1.0.0 (113 atoms): 455 s on 8 vCPUs (AMD EPYC).", "r²SCAN+rVV10 points of a first look at a cluster (first steps chosen on PET-MAD-S v1.6.0, corrected to them), in the DFT code, 5 runs (113 atoms): 96 to 218 s each on 8 vCPUs (AMD EPYC, Intel Xeon).", "r²SCAN+rVV10 points of a first look at a cluster (first steps chosen on PET-OMat-S v1.0.0, corrected to them), in the DFT code, 7 runs (113 atoms): 98 to 343 s each on 8 vCPUs (AMD EPYC, Intel Xeon).", "r²SCAN+rVV10 points of a first look at a cluster, in the DFT code, 4 runs (113 atoms): 106 to 229 s each on 8 vCPUs (Intel Xeon).", "r²SCAN+rVV10 points that relax a cluster (first steps chosen on PET-OMat-S v1.0.0, corrected to them), in the DFT code (113 atoms): 94 s on 8 vCPUs (Intel Xeon).", "r²SCAN+rVV10 points that relax a cluster, with the search for lower states (first steps chosen on PET-OMat-S v1.0.0, corrected to them), in the DFT code, 2 runs (113 atoms): 946 to 1,473 s each on 32 vCPUs (AMD EPYC, Intel Xeon).", "r²SCAN+rVV10 points that relax a cluster, with the search for lower states, in the DFT code (113 atoms): 1,071 s on 32 vCPUs (AMD EPYC).", "r²SCAN+rVV10 points that relax a cluster, with the search for lower states (first steps chosen on PET-MAD-S v1.6.0, corrected to them), in the DFT code (113 atoms): 1,403 s on 32 vCPUs (AMD EPYC).", "RPBE points that relax a cluster, with the search for lower states (first steps chosen on PET-OMat-S v1.0.0, corrected to them), in the DFT code (113 atoms): 616 s on 32 vCPUs (Intel Xeon).", "PBEsol points that relax a cluster, with the search for lower states (first steps chosen on PET-OMat-S v1.0.0, corrected to them), in the DFT code (113 atoms): 257 s on 32 vCPUs (AMD EPYC).", "r²SCAN+rVV10 single points of a cluster lifted off its slab, with the search for lower states, in the DFT code, 2 runs (5 atoms): 93 to 187 s each on 8 vCPUs (AMD EPYC, Intel Xeon).", "RPBE points that relax a cluster, with the search for lower states (first steps chosen on PET-MAD-S v1.6.0, corrected to them), in the DFT code (113 atoms): 412 s on 32 vCPUs (Intel Xeon).", "PBEsol points that relax a cluster, with the search for lower states (first steps chosen on PET-MAD-S v1.6.0, corrected to them), in the DFT code (113 atoms): 411 s on 32 vCPUs (AMD EPYC)."]}